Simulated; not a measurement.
{"title": "Diffusion of S through IrAl, as an interstitial", "series": ["Light impurities in IrAl, between the sites", "S in intermetallic compounds, between the sites"], "method": "Plane-wave PAW DFT in VASP 6.6.1, in a neutral periodic cell of the ideal crystal, of fixed size, with no spin–orbit coupling. The supercells have no spin, though PBEsol tested the guest's main structures for a moment. The learned potentials PET-OMat-S 1.0 and PET-MAD-S 1.6 proposed structures and shaped the optimiser's steps, and give none of the values. r²SCAN relaxed them with quicker settings: a coarse 2×2×2 k-mesh, a smearing of 0.2 eV, a cutoff of 400 eV, and softer PAW datasets, some with fewer semicore shells. Those also gave the guest's force constants, by central differences with the host held still. Its final energies are single points at 500 eV, with the recommended or harder datasets, on a 5×5×5 mesh in the coarse mesh's density (Harris's energy), extrapolated from a smearing of 0.1 eV to none. For those each structure was given any symmetry that it had within 0.1 Å, and stretched to those datasets' lattice, which was relaxed at 800 eV. r²SCAN+rVV10, PBEsol and RPBE gave single points at those structures on the coarse mesh, stretched to each one's own lattice (for r²SCAN+rVV10 only to first order, by the pressure), and take r²SCAN's correction for the mesh and its force constants. Each relaxed its own gases and elements.", "search": "Between them the potentials found 9 forms and tried 83 paths. r²SCAN's runs on those that could matter numbered 6 for single points, 2 for relaxations and 1 for searches for saddles. Each new saddle that converged was followed down to its ends. Twenty random cases were searched again, harder and from another seed but with the same potentials. They gave no path that was over 0.02 eV (1%) lower. The guest may push out a host atom that stays near, but the crystal has no other defect. In a real film, grain boundaries are often much faster than the lattice.", "definitions": "A migration barrier is the highest saddle of the lowest path found on which the guest can travel without end in those directions, over its lowest form. Directions are on the conventional cell's three axes. The diffusivity is a lone interstitial's, from harmonic transition-state theory for each hop found, summed over the crystal's network of them. It counts only the guest's own vibrations, and leaves out the host's, tunnelling, recrossing, expansion, melting and changes of phase. The theory fails where a barrier is under a few kT, and an error of 0.1 eV is 0.75 decades at 400 °C. The activation energy and D₀ are those of the tangent to ln D against 1/kT. The permeability is the interstitials' steady flux times a film's thickness, with 1 bar of each named gas on one side and no guest on the other. It assumes a dilute solution, surfaces in equilibrium with the gases, and that no compound of the guest forms, so under a reactive gas it's only a coefficient, to be scaled down to the guest's real activity. A relaxation volume is the defect's swelling of the crystal at a fixed shape: the rise in the cell's pressure times its volume, over the bulk modulus for an even scaling of the perfect crystal. A free crystal's can differ much where the crystal is anisotropic or its atoms shift under pressure, and a small one even in sign. The strain energy is roughly what the even swelling would release, and hasn't been taken off.", "known_errors": "We found no sound measurement for this sort of guest and host, so these values are unchecked. In tests, a still finer mesh moved barriers by up to 0.04 eV (3%) in eight cases, harder datasets at 600 eV by up to 0.01 eV (1%) in six, and a self-consistent density by as much in five. The fine mesh's own correction can be 0.2 eV (about 10%), so the path that the coarse one chose may not be quite the lowest. The cell's size wasn't tested. Relaxation volumes come from the coarse mesh, and were up to 12% off for five interstitials, and probably about 20% for copper's vacancy, though one doubtful test gave 50%. A hop that seemed to lie well under the highest had only one single point, which can miss its top.", "doubts": ["Some of these results are doubtful; see the notes after them."], "host": {"name": "IrAl", "structure": "CsCl type", "space_group": "Pm-3m (221)", "r²SCAN lattice constants, Å": [2.994, 2.994, 2.994], "r²SCAN bulk modulus, under a uniform stretch with no relaxation, GPa": 253, "supercell": "108 sites, about 13 Å or more from their images", "formation energy, eV per atom": {"r²SCAN": -1.07, "r²SCAN+rVV10": -1.06, "PBEsol": -0.94, "RPBE": -0.94}, "r²SCAN mean Bader charges, e": {"Ir": -2.25, "Al": 2.25}}, "traps": "In r²SCAN, the Al vacancy binds this guest by 3.30 eV. In r²SCAN, the Ir vacancy binds this guest by 3.69 eV. With vacancies in equilibrium, r²SCAN has at most about 10^-23 of the guests as interstitials at 400 °C. So a measured diffusivity would be that much lower, unless the guest moves faster with vacancies, which wasn't calculated. Such traps lower the effective diffusivity, but not the steady permeation by interstitials.", "values": {"migration barrier in all three dimensions, eV": {"static": {"r²SCAN": 0.76, "r²SCAN+rVV10": 0.78, "PBEsol": 0.75, "RPBE": 0.67}, "with zero-point energies": {"r²SCAN": 0.75, "r²SCAN+rVV10": 0.77, "PBEsol": 0.74, "RPBE": 0.66}}, "agreement": "r²SCAN, r²SCAN+rVV10, PBEsol and RPBE put the lowest static barrier from 0.67 to 0.78 eV, a spread of 14% of r²SCAN's value.", "diffusivity": {"log₁₀ D, with D in m²/s": {"100 °C": {"r²SCAN": -17.4, "r²SCAN+rVV10": -17.5, "PBEsol": -17.2, "RPBE": -16.1}, "400 °C": {"r²SCAN": -12.8, "r²SCAN+rVV10": -12.8, "PBEsol": -12.7, "RPBE": -12.1}, "800 °C": {"r²SCAN": -10.6, "r²SCAN+rVV10": -10.7, "PBEsol": -10.6, "RPBE": -10.2}}, "activation energy at 400 °C, eV": {"r²SCAN": 0.77, "r²SCAN+rVV10": 0.78, "PBEsol": 0.75, "RPBE": 0.67}, "log₁₀ D₀ at 400 °C, with D₀ in m²/s": {"r²SCAN": -7.0, "r²SCAN+rVV10": -7.0, "PBEsol": -7.0, "RPBE": -7.0}}, "log₁₀ of the permeability, in atoms m⁻¹ s⁻¹": {"under S₂": {"100 °C": {"r²SCAN": -78.4, "r²SCAN+rVV10": -77.0, "PBEsol": -67.4, "RPBE": -68.9}, "400 °C": {"r²SCAN": -35.7, "r²SCAN+rVV10": -34.9, "PBEsol": -29.6, "RPBE": -30.4}, "800 °C": {"r²SCAN": -15.9, "r²SCAN+rVV10": -15.3, "PBEsol": -12.0, "RPBE": -12.5}}, "under H₂S and H₂": {"100 °C": {"r²SCAN": -86.4, "r²SCAN+rVV10": -84.9, "PBEsol": -77.3, "RPBE": -76.3}, "400 °C": {"r²SCAN": -39.1, "r²SCAN+rVV10": -38.2, "PBEsol": -34.1, "RPBE": -33.5}, "800 °C": {"r²SCAN": -17.0, "r²SCAN+rVV10": -16.5, "PBEsol": -13.9, "RPBE": -13.5}}}}, "the lowest form, in r²SCAN": {"form": "The guest lies 1.58 Å from the nearest site, which is one of Ir.", "guest's nearest atoms' distances, Å": {"Al": [2.07, 2.07], "Ir": [2.14, 2.37, 2.37]}, "guest's Bader charge, e": -1.15, "guest's Bader volume, Å³": 14.2, "quanta of the guest's vibrations, meV": [30, 60, 68], "relaxation volume, Å³": 25.3, "strain energy of the fixed cell, eV": 0.35, "atoms around the guest (x y z from it, Å)": "Al -0.48 0.48 -1.96; Al -0.48 0.48 1.96; Ir 1.51 -1.51 0.00; Ir -2.10 -1.08 0.00; Ir 1.08 2.10 0.00; Ir -1.96 1.96 0.00; Al -0.35 -2.60 1.44; Al 2.60 0.35 -1.44; Al 2.60 0.35 1.44; Al -0.35 -2.60 -1.44; Ir 1.16 -1.16 3.00; Ir 1.16 -1.16 -3.00"}, "the highest saddle for travel in all three dimensions, in r²SCAN": {"on a hop in which": "the guest moves 1.75 Å", "form": "The guest lies 1.59 Å from the nearest site, which is one of Ir.", "guest's nearest atoms' distances, Å": {"Al": [2.06, 2.3, 2.3, 2.66], "Ir": [2.11, 2.11]}, "guest's Bader charge, e": -1.4, "guest's Bader volume, Å³": 15.0, "quanta of the guest's vibrations across the path, meV": [60, 76], "relaxation volume, Å³": 26.2, "strain energy of the fixed cell, eV": 0.37, "atoms around the guest (x y z from it, Å)": "Al -1.46 0.00 1.46; Ir 0.44 -2.02 -0.44; Ir 0.44 2.02 -0.44; Al -1.17 0.00 -1.97; Al 1.97 0.00 1.17; Al 1.88 0.00 -1.88; Ir -2.63 1.56 -0.38; Ir 0.38 1.56 2.63; Ir -2.63 -1.56 -0.38; Ir 0.38 -1.56 2.63; Al -1.15 -3.08 1.15; Al -1.15 3.08 1.15"}, "path": {"about": "These hops can be repeated without end, with any steps between forms that differ by under 0.35 Å, which are taken to have no barrier and aren't listed. Energies here are r²SCAN's with the quicker settings, which can be 0.1 eV or more off, over form A, which is the lowest. A form with no energy wasn't fully relaxed in DFT, and its shape may be a learned potential's.", "forms": {"A": {"energy, eV": 0.0, "form": "The guest lies 1.58 Å from the nearest site, which is one of Ir.", "guest's nearest atoms' distances, Å": {"Al": [2.07, 2.07], "Ir": [2.14, 2.37, 2.37]}}}, "hops": [{"from": "A", "to": "A", "in which": "the guest moves 1.75 Å", "top, eV": 0.71}]}, "notes_on_the_results": {"doubts": ["In r²SCAN, vacancies of all its elements, in the crystal's own proportions, cost only -0.02 eV each. So the real crystal is probably full of them, and the ideal one may describe it poorly.", "The fixed cell holds 0.35 eV of strain with the lowest interstitial, and in a larger one its energy would probably be lower by half of that or more.", "The fixed cell holds 0.37 eV of strain with the highest saddle, and in a larger one its energy would probably be lower by half of that or more."]}, "run_times": ["a perfect crystal, relaxed in r²SCAN in VASP, 4 runs (1 to 2 atoms): 28 to 86 s each on 32 vCPUs (AMD EPYC, Intel Xeon).", "a perfect crystal, relaxed in PBEsol in VASP, 3 runs (1 to 2 atoms): 27 to 42 s each on 32 vCPUs (AMD EPYC).", "a perfect crystal, relaxed in RPBE in VASP, 3 runs (1 to 2 atoms): 27 to 52 s each on 32 vCPUs (AMD EPYC).", "a perfect crystal, relaxed in r²SCAN+rVV10 in VASP, 3 runs (1 to 2 atoms): 52 to 92 s each on 32 vCPUs (AMD EPYC, Intel Xeon).", "a reference gas, relaxed in r²SCAN in VASP, with its vibrations, 3 runs (2 to 3 atoms): 197 to 384 s each on 16 vCPUs (AMD EPYC).", "a reference gas, relaxed in PBEsol in VASP, with its vibrations, 3 runs (2 to 3 atoms): 159 to 232 s each on 16 vCPUs (AMD EPYC).", "a reference gas, relaxed in RPBE in VASP, with its vibrations, 3 runs (2 to 3 atoms): 90 to 222 s each on 16 vCPUs (AMD EPYC, Intel Xeon).", "a reference gas, relaxed in r²SCAN+rVV10 in VASP, with its vibrations, 3 runs (2 to 3 atoms): 550 to 1,131 s each on 16 vCPUs (AMD EPYC, Intel Xeon).", "single points in r²SCAN and r²SCAN+rVV10 in VASP, with Bader charges by critic2, and r²SCAN's levels on the fine mesh, 3 runs (108 to 109 atoms): 1,944 to 2,756 s each on 32 vCPUs (AMD EPYC, Intel Xeon).", "a PBEsol single point in VASP, on the coarse mesh, 3 runs (108 to 109 atoms): 470 to 642 s each on 16 vCPUs (AMD EPYC, Intel Xeon).", "a RPBE single point in VASP, on the coarse mesh, 3 runs (108 to 109 atoms): 490 to 497 s each on 16 vCPUs (AMD EPYC).", "a search for forms and paths with the learned potential PET-OMat-S 1.0, which only proposes structures (109 atoms): 1,100 s on 8 vCPUs (AMD EPYC).", "a search for forms and paths with the learned potential PET-MAD-S 1.6, which only proposes structures (109 atoms): 586 s on 8 vCPUs (AMD EPYC).", "the choice of the next runs, with any further paths from the learned potential PET-OMat-S 1.0, 4 runs: 2 s each on 4 vCPUs (AMD EPYC, Intel Xeon).", "a r²SCAN single point in VASP, to screen a proposed structure, 6 runs (109 atoms): 359 to 875 s each on 16 vCPUs (AMD EPYC, Intel Xeon).", "a r²SCAN relaxation in VASP, with the guest's force constants, 2 runs (109 atoms): 1,765 to 4,406 s each on 32 vCPUs (AMD EPYC).", "a r²SCAN search for a saddle in VASP, with the guest's force constants and a descent to its ends (109 atoms): 1,905 s on 32 vCPUs (Intel Xeon).", "PBEsol single points in VASP, with and without spin, 2 runs (109 atoms): 1,230 to 1,675 s each on 16 vCPUs (AMD EPYC, Intel Xeon)."]}